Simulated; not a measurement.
{"material": "I-42m Cu₂WS₄(001) on Fd-3m Ge(100)", "family": "junctions of semiconductors and insulators", "design": {"substrate": "Ge", "film": "Cu2WS4", "fit": 1}, "method": "One abrupt interface between two stoichiometric slabs in vacuum, at 0 K, with the film strained to the substrate. Indices are on the axes of each space group's standard setting. Each crystal was relaxed beforehand in r²SCAN+rVV10 in VASP. The learned potential PET-MAD ranked its faces and endings, and with D3 chose the arrangement, and but for magnetic metals and some other magnets set the film's thinning and inner displacements and each slab's far face, which DFT holds as they are. r²SCAN+rVV10 in our DFT code (PAW, 480 eV, dipole correction) relaxed up to 6 Å on each side of the interface, and the same atoms of each slab alone, for up to three pairs of endings. The values are those of the pair with the highest work of separation less the cost of its two cuts, which is the potential's less what the bare slabs gain in DFT. Band edges are those of the unstrained bulk crystals in HSE06, plus any spin–orbit shift from r²SCAN in VASP, lined up by the atoms' potentials in each slab's middle, and followed to the interface along any field there.", "check_against_measurements": {"summary": "The valence offsets were compared with published measurements on 103 pairs, whatever face was measured, and the conduction offsets on 40, many of them derived from measured gaps. They were 0.91 and 0.93 eV off (root mean square). Half of the valence offsets were within 0.38 eV, but 19 missed by over 1 eV, and the worst by 3.9 eV. Sorted afterwards, those with a face that is said to be made neutral by a partly filled plane, or with a warning of a field, did no better than predicting no change, and those with a gap of over 6 eV were about 1.2 eV off. The work and the dipole are unchecked. About a fifth of the library was added after this comparison: most of its magnets, ordered alloys and semimetals, every crystal of over 24 atoms, and those with Pr, Nd or a noble gas.", "properties": {"valence offset": {"bar": "missed, with a mean error in a change of 0.92 eV, against a bar of 0.35 and 1.76 for predicting no change", "least_change_taken_as_resolved": "0.95 eV"}, "conduction offset": {"bar": "missed, with a mean error in a change of 0.70 eV, against a bar of 0.35 and 1.42 for predicting no change", "least_change_taken_as_resolved": "0.95 eV"}}}, "known_limit": "Our DFT code often warns that a k-mesh, which is shifted off Γ, lacks the crystal's symmetry. For 107 bulk crystals with that warning, the HSE06 gaps were within 0.1 eV of VASP's. Its effect on the slabs is untested.", "warnings": ["Nothing tests how far the two crystals would react in time, or whether this interface could be grown. Other faces, endings or oxygen contents can give very different values."], "substrate": {"formula": "Ge", "space_group": "Fd-3m", "lattice_lengths_A": [5.658, 5.658, 5.658], "face": "(100)", "cells_in_the_ending": 1, "outer_planes_before_relaxing": "Ge, Ge at 1.4 Å, Ge at 2.8 Å", "hse06_gap_eV": 0.67, "r2scan_rvv10_gap_without_spin_orbit_coupling_eV": 0.44, "spin_orbit_coupling_included": true, "bare_ionisation_energy_eV": 4.52, "bare_electron_affinity_eV": 3.85}, "film": {"formula": "Cu2WS4", "space_group": "I-42m", "lattice_lengths_A": [5.397, 5.397, 10.104], "face": "(001)", "cells_in_the_ending": 1, "outer_planes_before_relaxing": "S₂, Cu₂W at 1.3 Å, S₂ at 2.6 Å", "on_the_relaxed_bare_face": "each element's outermost atom lies at a depth of 0.0 Å for S, 1.2 Å for W and 1.2 Å for Cu", "note": "The lattice lengths are the unstrained crystal's, and the bare levels the strained film's.", "hse06_gap_eV": 2.3, "r2scan_rvv10_gap_without_spin_orbit_coupling_eV": 1.61, "spin_orbit_coupling_included": true, "bare_ionisation_energy_eV": 6.24, "bare_electron_affinity_eV": 3.94}, "fit": "1 cell of Cu₂WS₄(001) on 2 of Ge(100), with [100] along [001], in 32.0 Å² and 64 atoms; the film is strained by +4.8% and +4.8% in the plane and −5.7% along its normal", "values": {"valence_offset_eV": -1.23, "conduction_offset_eV": 0.4, "work_of_separation_J_per_m2": 0.46, "shortest_distance_across_A": 2.4, "interface_dipole_eV": 0.49, "alignment": "straddling (type I), with the lower conduction edge in Ge and the higher valence edge in Ge"}, "standard_errors": {}, "definitions": {"valence_offset_eV": "The film's valence edge less the substrate's.", "conduction_offset_eV": "The film's conduction edge less the substrate's.", "work_of_separation_J_per_m2": "The energy to part the interface into two relaxed slabs, with the film still strained.", "shortest_distance_across_A": "The shortest distance between an atom of the substrate and one of the film.", "interface_dipole_eV": "How far joining raises the film's levels against the substrate's, from where a common vacuum level puts them."}, "search": ["the learned potential PET-MAD, with D3's dispersion, relaxed 32 placings, and has a work of separation of 0.56 J/m² for this one", "Ge ends, before relaxing and in one cell of its face, in Ge, Ge at 1.4 Å, Ge at 2.8 Å", "Cu₂WS₄ ends, before relaxing and in one cell of its face, in S₂, Cu₂W at 1.3 Å, S₂ at 2.6 Å", "the far face of Ge, away from the interface, is capped with hydrogen, which the count of atoms includes"], "other_endings": [], "bonding": "shortest distance across 2.40 Å (S–Ge, the film's atom first); contacts within 1.17 times their covalent radii and 0.7 Å of both atoms' shortest: S–Ge 6.2 per nm² at 2.40 Å", "structure": {"cell_A": [[4.001, 4.001, 0.0], [-4.001, 4.001, 0.0], [0.0, 0.0, 56.0]], "symbols": "Ge Ge Ge Ge Ge Ge Ge Ge Ge Ge Ge Ge Ge Ge Ge Ge H H Ge Ge Ge Ge Ge Ge Ge Ge Ge Ge Ge Ge Ge Ge Ge Ge H H S S Cu Cu W S S S S Cu Cu W S S S S Cu Cu W S S S S Cu Cu W S S", "substrate_atoms": 36, "positions_from_the_learned_potential_A": [[0.01, 2.01, 8.37], [0.0, 0.01, 9.74], [-2.0, 4.01, 11.15], [2.0, 2.0, 12.57], [-0.0, 2.0, 13.99], [-0.0, 4.0, 15.4], [2.0, 4.0, 16.82], [-2.0, 6.0, 18.23], [0.0, 2.0, 19.65], [0.0, 0.0, 21.06], [-2.0, 4.0, 22.48], [-2.0, 6.0, 23.89], [0.0, 1.99, 25.35], [0.01, 7.92, 26.74], [-2.01, 3.99, 28.21], [1.28, 2.02, 29.44], [1.19, 2.02, 7.42], [-1.19, 2.01, 7.43], [0.01, 6.01, 8.37], [0.0, 4.01, 9.74], [2.0, 4.01, 11.15], [-2.0, 2.0, 12.57], [-0.0, 6.0, 13.99], [-0.0, 8.0, 15.4], [-2.0, 4.0, 16.82], [-2.0, 2.0, 18.23], [0.0, 6.0, 19.65], [-0.0, 4.0, 21.06], [2.0, 4.0, 22.48], [2.0, 6.0, 23.89], [-0.0, 5.99, 25.27], [-0.02, 4.07, 26.74], [1.99, 3.99, 28.14], [-1.3, 1.96, 29.44], [1.19, 6.02, 7.42], [-1.19, 6.01, 7.43], [-0.16, 3.96, 48.58], [-3.89, 3.96, 48.57], [-0.02, 1.96, 47.33], [-0.02, 5.96, 47.33], [-2.02, 3.96, 47.35], [-2.02, 5.82, 46.12], [-2.02, 2.1, 46.12], [3.84, 3.96, 43.74], [0.11, 3.96, 43.73], [-0.02, 5.97, 42.51], [-0.02, 1.96, 42.51], [1.98, 3.96, 42.51], [1.98, 5.84, 41.3], [1.98, 2.1, 41.29], [-0.16, 3.96, 38.97], [-3.89, 3.96, 38.97], [-0.02, 1.97, 37.75], [-0.02, 5.96, 37.75], [-2.02, 3.96, 37.75], [-2.02, 5.84, 36.53], [-2.02, 2.1, 36.53], [3.82, 3.96, 34.17], [0.12, 3.98, 34.16], [-0.02, 5.98, 33.0], [-0.02, 1.96, 33.01], [1.97, 3.97, 32.93], [1.99, 5.95, 31.73], [1.96, 2.0, 31.73]], "relaxed_positions_A": [[0.01, 2.01, 8.37], [0.0, 0.01, 9.74], [-2.0, 4.01, 11.15], [2.0, 2.0, 12.57], [0.0, 2.0, 13.99], [0.0, 4.0, 15.4], [2.0, 4.0, 16.82], [-2.0, 6.0, 18.23], [0.0, 2.0, 19.65], [0.0, 0.0, 21.06], [-2.0, 4.0, 22.48], [-2.0, 6.0, 23.89], [-0.0, 2.0, 25.36], [0.0, 7.92, 26.72], [-2.0, 4.0, 28.17], [1.28, 2.01, 29.42], [1.19, 2.02, 7.42], [-1.19, 2.01, 7.43], [0.01, 6.01, 8.37], [0.0, 4.01, 9.74], [2.0, 4.01, 11.15], [-2.0, 2.0, 12.57], [0.0, 6.0, 13.99], [0.0, 8.0, 15.4], [-2.0, 4.0, 16.82], [-2.0, 2.0, 18.23], [0.0, 6.0, 19.65], [0.0, 4.0, 21.06], [2.0, 4.0, 22.48], [2.0, 6.0, 23.89], [-0.0, 6.0, 25.25], [-0.01, 4.08, 26.72], [2.0, 4.0, 28.14], [-1.29, 1.98, 29.42], [1.19, 6.02, 7.42], [-1.19, 6.01, 7.43], [-0.16, 3.98, 48.64], [-3.89, 3.98, 48.63], [-0.02, 1.98, 47.39], [-0.02, 5.97, 47.39], [-2.02, 3.98, 47.41], [-2.02, 5.84, 46.17], [-2.02, 2.11, 46.17], [3.85, 3.98, 43.8], [0.11, 3.98, 43.79], [-0.02, 5.98, 42.57], [-0.02, 1.97, 42.57], [1.98, 3.98, 42.57], [1.99, 5.85, 41.36], [1.98, 2.11, 41.35], [-0.15, 3.98, 39.03], [-3.89, 3.98, 39.03], [-0.02, 1.98, 37.81], [-0.02, 5.97, 37.81], [-2.02, 3.98, 37.81], [-2.02, 5.85, 36.59], [-2.02, 2.11, 36.59], [3.89, 3.97, 34.21], [0.08, 4.0, 34.2], [-0.01, 5.98, 33.0], [-0.01, 1.98, 33.03], [1.99, 3.98, 33.04], [2.04, 5.88, 31.73], [1.94, 2.09, 31.72]], "largest_force_eV_per_A": 0.051}, "notes_on_the_results": {"warnings": ["In the slab of Cu₂WS₄, the elements' potentials have shifted from the bulk's by amounts that differ by 0.65 eV, and their mean places its edges."]}, "run_times": ["structure search with the learned potential PET-MAD and D3 (64 atoms): 84 s on 16 vCPUs (Intel Xeon).", "r²SCAN+rVV10 potentials and edges of a bulk crystal in our DFT code, 2 runs (2 to 7 atoms): 3 to 9 s each on 16 vCPUs (AMD EPYC).", "HSE06 band edges of a bulk crystal in our DFT code, 2 runs (2 to 7 atoms): 4 to 12 s each on 16 vCPUs (AMD EPYC).", "r²SCAN+rVV10 relaxation of a slab in our DFT code, 3 runs (28 to 64 atoms): 48 to 421 s each on 16 vCPUs (AMD EPYC, Intel Xeon).", "r²SCAN+rVV10 single point of a slab in our DFT code, 3 runs (28 to 64 atoms): 24 to 49 s each on 16 vCPUs (AMD EPYC)."]}